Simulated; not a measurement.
{"material": "Im-3m Li(110) on P6₃/mmc BaAgP(10-10)", "family": "metals on semiconductors and insulators", "design": {"substrate": "BaAgP", "film": "Li", "fit": 1}, "method": "One abrupt interface between two stoichiometric slabs in vacuum, at 0 K, with the film strained to the substrate. Indices are on the axes of each space group's standard setting. Each crystal was relaxed beforehand in r²SCAN+rVV10 in VASP. The learned potential PET-MAD ranked its faces and endings, and with D3 chose the arrangement, and but for magnetic metals and some other magnets set the film's thinning and inner displacements and each slab's far face, which DFT holds as they are. r²SCAN+rVV10 in our DFT code (PAW, 480 eV, dipole correction) relaxed up to 6 Å on each side of the interface, and the same atoms of each slab alone, for up to three pairs of endings. The values are those of the pair with the highest work of separation less the cost of its two cuts, which is the potential's less what the bare slabs gain in DFT. Band edges are those of the unstrained bulk crystals in HSE06, plus any spin–orbit shift from r²SCAN in VASP, lined up by the atoms' potentials in each slab's middle, and followed to the interface along any field there.", "check_against_measurements": {"summary": "The barriers were compared with published measurements on 249 pairs, whatever face was measured and with a pair's two barriers related by its measured gap, and were 0.45 eV off for electrons and 0.53 for holes (root mean square), with the largest misses on wide gaps. Their differences between two substrates under one metal beat predicting none, though for electrons only narrowly without the gaps of over 5 eV, but those between two metals on one substrate didn't: they were 0.44 eV off against 0.38, though 70% of those measured at 0.2 eV or more had the right sign. The works were compared with those of 62 pairs, mostly from liquid drops on ceramics or glass and then raised by 28% (the median by which the solid metals' calculated surface energies exceed their liquids' measured surface tensions), and were 0.76 J/m² too high on average, most of all on nitrides, SiC and diamond, and their differences were worse than predicting none (1.04 against 0.54 J/m²). The dipole is unchecked. Where two metals' barriers were calculated to differ by 0.65 eV or more, the measured difference was typically a third of that, so a ranking of metals is the calculation's, and may not hold in real contacts. The 25 electron barriers that were calculated at 0.6 eV or less, with 1.5 eV or more for holes, were 0.5 eV too low on average. About a fifth of the library was added after this comparison: most of its magnets, ordered alloys and semimetals, every crystal of over 24 atoms, and those with Pr, Nd or a noble gas. Eleven electron barriers with those metals, seven of them Cr's, were then 0.77 eV off, or 0.43 without Cr on BN, which was 2.2 eV too low. Three more were stopped unfinished.", "properties": {"electron barrier": {"bar": "missed, with an error in a change of substrate of 0.63 eV, against a bar of 0.40 and 1.31 for predicting no change", "least_change_taken_as_resolved": "0.65 eV"}, "hole barrier": {"bar": "missed, with an error in a change of substrate of 0.80 eV, against a bar of 0.40 and 1.71 for predicting no change", "least_change_taken_as_resolved": "0.8 eV"}}, "failed": {"a barrier's change between two metals on one substrate": "an error of 0.44 eV, against a bar of 0.40 and 0.38 for predicting no change", "work of separation": "an error in a change of 1.04 J/m², against a bar of 0.45 and 0.54 for predicting no change"}}, "known_limit": "Against measurements of liquid metals on crystals with a gap, this method's works of separation did worse than predicting no change. They are those of ideal, clean faces, and can be many times the measured ones, above all on diamond, SiC and nitrides.", "warnings": ["Nothing tests how far the two crystals would react in time, or whether this interface could be grown. Other faces, endings or oxygen contents can give very different values."], "caution": "Some of these results are doubtful; see the notes after them.", "substrate": {"formula": "BaAgP", "space_group": "P6_3/mmc", "lattice_lengths_A": [4.484, 4.484, 8.865], "face": "(10-10)", "cells_in_the_ending": 1, "outer_planes_before_relaxing": "Ag, P at 1.3 Å, Ba₂ at 2.6 Å", "on_the_relaxed_bare_face": "each element's outermost atom lies at a depth of 0.0 Å for Ag, 0.9 Å for P and 2.2 Å for Ba", "hse06_gap_eV": 0.73, "r2scan_rvv10_gap_without_spin_orbit_coupling_eV": 0.39, "spin_orbit_coupling_included": true, "bare_ionisation_energy_eV": 3.65, "bare_electron_affinity_eV": 2.92}, "film": {"formula": "Li", "space_group": "Im-3m", "lattice_lengths_A": [3.474, 3.474, 3.474], "face": "(110)", "cells_in_the_ending": 1, "outer_planes_before_relaxing": "Li, Li at 2.5 Å", "note": "The lattice lengths are the unstrained crystal's, and the bare levels the strained film's.", "bare_work_function_eV": 3.19}, "fit": "9 cells of Li(110) on 2 of BaAgP(10-10), with [1-12] along [0001], in 79.5 Å² and 117 atoms; the film is strained by +4.2% and −0.6% in the plane and −1.7% along its normal", "values": {"electron_barrier_eV": 0.27, "hole_barrier_eV": 0.47, "work_of_separation_J_per_m2": 1.12, "shortest_distance_across_A": 2.4, "interface_dipole_eV": 0.01}, "standard_errors": {}, "definitions": {"electron_barrier_eV": "The substrate's conduction edge less the Fermi level.", "hole_barrier_eV": "The Fermi level less the substrate's valence edge.", "work_of_separation_J_per_m2": "The energy to part the interface into two relaxed slabs, with the film still strained.", "shortest_distance_across_A": "The shortest distance between an atom of the substrate and one of the film.", "interface_dipole_eV": "How far joining raises the film's levels against the substrate's, from where a common vacuum level puts them."}, "search": ["the learned potential PET-MAD, with D3's dispersion, relaxed 32 placings, and has a work of separation of 1.26 J/m² for this one", "BaAgP ends, before relaxing and in one cell of its face, in Ag, P at 1.3 Å, Ba₂ at 2.6 Å"], "other_endings": [], "bonding": "shortest distance across 2.40 Å (Li–P, the film's atom first); contacts within 1.17 times their covalent radii and 0.7 Å of both atoms' shortest: Li–P 6.3 per nm² at 2.40–2.65 Å, Li–Ag 17.6 per nm² at 2.58–3.17 Å, Li–Ba 2.5 per nm² at 3.68–3.74 Å", "structure": {"cell_A": [[0.0, 8.865, 0.0], [-8.967, 0.0, 0.0], [0.0, 0.0, 48.0]], "symbols": "Ag P Ba Ba Ag P Ag P Ba Ba Ag P Ag P Ba Ba Ag P Ag P Ba Ba Ag P Ag P Ba Ba Ag P Ag P Ba Ba P Ag Ag P Ba Ba Ag P Ag P Ba Ba Ag P Ag P Ba Ba Ag P Ag P Ba Ba Ag P Ag P Ba Ba Ag P Ag P Ba Ba P Ag Li Li Li Li Li Li Li Li Li Li Li Li Li Li Li Li Li Li Li Li Li Li Li Li Li Li Li Li Li Li Li Li Li Li Li Li Li Li Li Li Li Li Li Li Li", "substrate_atoms": 72, "positions_from_the_learned_potential_A": [[-2.24, 6.65, 6.98], [-4.48, 6.65, 7.95], [-2.24, 0.03, 9.26], [-2.24, 4.4, 9.27], [-0.0, 6.65, 10.52], [-8.97, 2.22, 10.49], [-2.24, 2.22, 11.84], [-2.24, 6.65, 11.79], [-4.48, 0.0, 13.12], [-4.48, 4.43, 13.12], [-2.24, 6.65, 14.41], [-2.24, 2.22, 14.41], [-4.48, 2.22, 15.71], [-4.48, 6.65, 15.71], [-2.24, 0.0, 17.0], [-2.24, 4.43, 17.0], [-0.0, 6.65, 18.3], [-0.0, 2.22, 18.3], [-2.24, 2.22, 19.59], [-2.24, 6.65, 19.59], [-4.48, 0.0, 20.89], [-4.48, 4.43, 20.89], [-2.24, 6.65, 22.18], [-2.24, 2.22, 22.18], [-4.48, 2.22, 23.47], [-4.48, 6.65, 23.47], [-2.24, 0.0, 24.77], [-2.24, 4.43, 24.77], [-8.96, 6.65, 26.1], [-8.97, 2.23, 26.03], [-2.24, 2.2, 27.27], [-2.24, 6.67, 27.49], [-4.5, 0.08, 28.62], [-4.47, 4.38, 28.59], [-2.25, 2.14, 29.8], [-4.54, 2.72, 31.52], [-6.72, 6.65, 6.98], [-8.97, 6.65, 7.95], [-6.72, 0.03, 9.26], [-6.73, 4.4, 9.27], [-4.49, 6.65, 10.52], [-4.48, 2.22, 10.49], [-6.72, 2.22, 11.84], [-6.73, 6.65, 11.79], [-8.97, 0.0, 13.12], [-8.97, 4.43, 13.12], [-6.73, 6.65, 14.41], [-6.73, 2.22, 14.41], [-8.97, 2.22, 15.71], [-8.97, 6.65, 15.71], [-6.73, 0.0, 17.0], [-6.73, 4.43, 17.0], [-4.48, 6.65, 18.3], [-4.48, 2.22, 18.3], [-6.73, 2.22, 19.59], [-6.73, 6.65, 19.59], [-8.97, 0.0, 20.89], [-8.97, 4.43, 20.89], [-6.73, 6.65, 22.18], [-6.73, 2.22, 22.18], [-8.97, 2.22, 23.47], [-8.97, 6.65, 23.47], [-6.73, 0.0, 24.77], [-6.73, 4.43, 24.77], [-4.49, 6.65, 26.09], [-4.48, 2.22, 26.03], [-6.72, 2.22, 27.27], [-6.72, 6.65, 27.51], [-8.95, 0.09, 28.62], [-0.02, 4.33, 28.6], [-6.72, 2.22, 29.82], [-8.9, 2.22, 31.54], [-1.92, 2.92, 41.02], [-2.92, 4.39, 38.68], [-1.92, 2.91, 36.3], [-2.87, 4.44, 34.04], [-2.13, 3.62, 31.66], [-4.91, 2.92, 41.02], [-5.91, 4.39, 38.68], [-4.91, 2.91, 36.3], [-5.7, 4.31, 33.96], [-4.35, 5.89, 31.99], [-3.92, 5.87, 41.02], [-4.91, 7.34, 38.68], [-3.92, 5.87, 36.3], [-4.63, 7.96, 33.78], [-2.17, 6.77, 30.11], [-2.92, 8.83, 41.02], [-3.92, 1.43, 38.68], [-2.92, 8.82, 36.3], [-4.08, 1.8, 33.96], [-2.65, 0.66, 31.67], [-7.9, 2.92, 41.02], [-8.9, 4.39, 38.68], [-7.9, 2.91, 36.3], [-8.83, 4.03, 33.95], [-6.89, 3.85, 31.61], [-6.9, 5.87, 41.02], [-7.9, 7.34, 38.68], [-6.91, 5.87, 36.3], [-7.23, 6.95, 33.66], [-6.81, 6.69, 30.23], [-5.91, 8.83, 41.02], [-6.91, 1.43, 38.68], [-5.91, 8.82, 36.3], [-7.16, 1.53, 33.92], [-6.24, 0.66, 31.61], [-0.93, 5.87, 41.02], [-1.93, 7.34, 38.68], [-0.93, 5.87, 36.3], [-1.88, 7.23, 33.8], [-0.25, 5.73, 31.98], [-8.9, 8.83, 41.02], [-0.93, 1.43, 38.68], [-8.9, 8.82, 36.3], [-1.12, 1.47, 33.97], [-8.89, 8.51, 32.13]], "relaxed_positions_A": [[-2.24, 6.65, 6.98], [-4.48, 6.65, 7.95], [-2.24, 0.03, 9.26], [-2.24, 4.4, 9.27], [-0.0, 6.65, 10.52], [-8.97, 2.22, 10.49], [-2.24, 2.22, 11.84], [-2.24, 6.65, 11.79], [-4.48, 0.0, 13.12], [-4.48, 4.43, 13.12], [-2.24, 6.65, 14.41], [-2.24, 2.22, 14.41], [-4.48, 2.22, 15.71], [-4.48, 6.65, 15.71], [-2.24, 0.0, 17.0], [-2.24, 4.43, 17.0], [0.0, 6.65, 18.3], [0.0, 2.22, 18.3], [-2.24, 2.22, 19.59], [-2.24, 6.65, 19.59], [-4.48, 0.0, 20.89], [-4.48, 4.43, 20.89], [-2.24, 6.65, 22.18], [-2.24, 2.22, 22.18], [-4.48, 2.22, 23.47], [-4.48, 6.65, 23.47], [-2.24, 0.0, 24.77], [-2.24, 4.43, 24.77], [-8.96, 6.65, 26.1], [-8.96, 2.22, 26.02], [-2.24, 2.21, 27.27], [-2.24, 6.66, 27.45], [-4.5, 0.09, 28.61], [-4.47, 4.38, 28.6], [-2.24, 2.12, 29.8], [-4.55, 2.76, 31.52], [-6.72, 6.65, 6.98], [-8.97, 6.65, 7.95], [-6.72, 0.03, 9.26], [-6.73, 4.4, 9.27], [-4.49, 6.65, 10.52], [-4.48, 2.22, 10.49], [-6.72, 2.22, 11.84], [-6.73, 6.65, 11.79], [-8.97, 0.0, 13.12], [-8.97, 4.43, 13.12], [-6.73, 6.65, 14.41], [-6.73, 2.22, 14.41], [-8.97, 2.22, 15.71], [-8.97, 6.65, 15.71], [-6.73, 0.0, 17.0], [-6.73, 4.43, 17.0], [-4.48, 6.65, 18.3], [-4.48, 2.22, 18.3], [-6.73, 2.22, 19.59], [-6.73, 6.65, 19.59], [-8.97, 0.0, 20.89], [-8.97, 4.43, 20.89], [-6.73, 6.65, 22.18], [-6.73, 2.22, 22.18], [-8.97, 2.22, 23.47], [-8.97, 6.65, 23.47], [-6.73, 0.0, 24.77], [-6.73, 4.43, 24.77], [-4.49, 6.66, 26.09], [-4.48, 2.22, 26.02], [-6.72, 2.24, 27.27], [-6.72, 6.64, 27.47], [-8.94, 0.09, 28.6], [-0.02, 4.34, 28.62], [-6.72, 2.21, 29.83], [-8.9, 2.2, 31.52], [-1.93, 2.91, 41.09], [-2.93, 4.38, 38.75], [-1.93, 2.91, 36.37], [-2.87, 4.44, 34.09], [-2.12, 3.63, 31.67], [-4.92, 2.91, 41.09], [-5.92, 4.38, 38.75], [-4.92, 2.91, 36.37], [-5.7, 4.29, 34.0], [-4.33, 5.88, 32.02], [-3.92, 5.87, 41.09], [-4.92, 7.34, 38.75], [-3.92, 5.86, 36.37], [-4.63, 7.95, 33.83], [-2.18, 6.76, 30.1], [-2.92, 8.82, 41.09], [-3.92, 1.43, 38.75], [-2.92, 8.82, 36.37], [-4.09, 1.8, 33.98], [-2.66, 0.62, 31.68], [-7.91, 2.91, 41.09], [-8.9, 4.38, 38.75], [-7.91, 2.91, 36.37], [-8.85, 4.03, 33.99], [-6.9, 3.87, 31.63], [-6.91, 5.87, 41.09], [-7.91, 7.34, 38.75], [-6.91, 5.86, 36.37], [-7.25, 6.93, 33.7], [-6.81, 6.68, 30.25], [-5.91, 8.82, 41.09], [-6.91, 1.43, 38.75], [-5.91, 8.82, 36.37], [-7.19, 1.53, 33.94], [-6.23, 0.62, 31.62], [-0.93, 5.87, 41.09], [-1.93, 7.34, 38.75], [-0.93, 5.86, 36.37], [-1.86, 7.24, 33.87], [-0.26, 5.75, 32.01], [-8.9, 8.82, 41.09], [-0.93, 1.43, 38.75], [-8.9, 8.82, 36.37], [-1.12, 1.5, 33.99], [-8.9, 8.49, 32.14]], "largest_force_eV_per_A": 0.025}, "notes_on_the_results": {"warnings": ["The joined cell has rearranged, moving an atom of Li in Li by 3.1 Å, and another search could end elsewhere."]}, "run_times": ["structure search with the learned potential PET-MAD and D3 (117 atoms): 217 s on 16 vCPUs (AMD EPYC).", "r²SCAN+rVV10 potentials and edges of a bulk crystal in our DFT code (6 atoms): 8 s on 16 vCPUs (AMD EPYC).", "HSE06 band edges of a bulk crystal in our DFT code (6 atoms): 8 s on 16 vCPUs (AMD EPYC).", "r²SCAN+rVV10 relaxation of a slab in our DFT code, 3 runs (45 to 117 atoms): 23 to 137 s each on 16 vCPUs (AMD EPYC).", "r²SCAN+rVV10 single point of a slab in our DFT code, 3 runs (45 to 117 atoms): 11 to 254 s each on 16 vCPUs (AMD EPYC)."]}